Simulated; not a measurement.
{"material": "amorphous Al₅₅Si₄₅ oxide", "family": "silicate, aluminate and oxynitride glasses", "design": {"Al": 55, "Mg": 0, "Sr": 0, "La": 0, "Y": 0, "Sc": 0, "Ta": 0, "Ti": 0, "nitrogen": 0}, "nominal_atomic_percent": {"Al": 20.18, "Si": 16.51, "O": 63.3}, "method": "One small cell of this glass, which a learned potential quenched from the melt. r²SCAN in the DFT code relaxed the atoms without spin, in a cell whose volume the potential had set, and HSE06 was run on the result. A gap lies between a cell's highest filled and lowest empty levels at Γ, so tail and defect states count. The formation energy is from the elements' crystals and O₂ and N₂ molecules, with no correction. The quench is many orders of magnitude faster than any real melt's, and the glass has no hydrogen or pores, so a deposited film may be denser or lighter. This composition may crystallise or unmix when it is really melted.", "check_against_measurements": "None of these values has been checked against measurements.", "atoms_in_the_cell": {"Al": 16, "O": 50, "Si": 13}, "shows_crystalline_order": false, "formation_energy_ev_per_atom": -2.996, "r2scan_gap_ev": 4.275, "hse06_gap_ev": 5.375, "relaxation": {"converged": true, "steps": 5, "energy_change_ev": -0.074, "largest_force_left_ev_per_angstrom": 0.046}, "structure_from_the_learned_potential": {"cubic_cell_side_angstrom": 10.138, "positions_angstrom": {"Al": [[7.244, 9.428, 1.962], [4.314, 7.914, 6.743], [1.817, 1.971, 1.789], [4.443, 8.616, 0.709], [8.698, 1.875, 0.922], [6.475, 2.657, 7.047], [10.058, 9.406, 7.118], [6.232, 5.341, 6.923], [6.568, 0.237, 9.274], [0.147, 4.959, 4.543], [3.591, 0.516, 8.773], [3.508, 3.101, 6.758], [8.156, 4.101, 5.657], [6.897, 2.022, 3.714], [8.408, 9.678, 4.369], [9.286, 6.343, 7.423]], "O": [[7.2, 2.386, 5.41], [3.717, 8.507, 2.235], [1.636, 5.663, 4.197], [3.347, 1.645, 5.879], [5.632, 5.773, 0.092], [2.48, 4.402, 6.309], [7.513, 6.754, 7.157], [3.602, 9.559, 7.275], [9.838, 0.244, 8.567], [2.166, 0.075, 9.665], [10.047, 4.409, 1.007], [1.046, 3.451, 8.998], [4.142, 4.969, 4.344], [0.298, 1.327, 0.857], [0.051, 7.768, 7.498], [6.163, 1.446, 8.161], [7.514, 0.508, 0.692], [9.604, 3.284, 4.965], [8.394, 9.15, 6.063], [9.378, 5.442, 5.94], [3.303, 2.317, 8.441], [7.501, 4.086, 7.309], [2.776, 2.998, 0.819], [3.244, 9.49, 4.644], [5.844, 8.458, 6.136], [1.199, 8.938, 3.075], [8.59, 2.932, 9.722], [1.222, 0.004, 6.261], [3.756, 7.492, 9.726], [6.659, 5.117, 5.102], [4.98, 6.42, 7.746], [9.418, 5.374, 8.805], [5.106, 3.793, 6.91], [8.706, 8.711, 2.803], [3.344, 4.867, 9.187], [3.249, 6.958, 5.842], [0.273, 6.8, 1.903], [6.214, 8.132, 1.266], [9.617, 0.727, 4.337], [9.04, 5.147, 3.331], [8.451, 2.293, 2.691], [0.956, 2.692, 3.082], [2.816, 0.761, 2.427], [8.009, 6.176, 1.13], [4.878, 10.046, 9.876], [7.15, 8.98, 8.453], [6.937, 0.216, 3.49], [5.89, 3.321, 3.207], [5.919, 5.951, 2.725], [0.024, 8.978, 0.633]], "Si": [[0.082, 8.359, 2.104], [2.591, 3.456, 9.457], [6.453, 6.448, 1.309], [2.77, 0.16, 5.957], [4.363, 6.098, 9.255], [2.766, 9.456, 3.091], [9.758, 4.043, 9.563], [5.637, 4.79, 3.824], [2.87, 5.545, 5.205], [9.356, 5.596, 1.841], [7.191, 8.36, 6.986], [0.586, 0.081, 9.879], [9.769, 2.197, 3.78]]}}, "structure_relaxed_by_dft": {"cubic_cell_side_angstrom": 10.138, "positions_angstrom": {"Al": [[7.252, 9.422, 1.96], [4.299, 7.923, 6.739], [1.837, 1.958, 1.799], [4.409, 8.615, 0.709], [8.719, 1.872, 0.927], [6.461, 2.646, 7.046], [10.074, 9.398, 7.132], [6.23, 5.327, 6.921], [6.552, 0.232, 9.267], [0.145, 4.979, 4.54], [3.599, 0.539, 8.766], [3.495, 3.118, 6.738], [8.17, 4.084, 5.677], [6.886, 2.027, 3.714], [8.386, 9.693, 4.384], [9.292, 6.34, 7.432]], "O": [[7.207, 2.372, 5.413], [3.707, 8.476, 2.247], [1.629, 5.683, 4.19], [3.354, 1.653, 5.855], [5.636, 5.779, 0.087], [2.474, 4.42, 6.294], [7.511, 6.748, 7.167], [3.613, 9.578, 7.273], [9.832, 0.251, 8.567], [2.177, 0.076, 9.652], [10.035, 4.408, 1.013], [1.036, 3.46, 9.005], [4.151, 4.996, 4.353], [0.312, 1.322, 0.858], [0.058, 7.762, 7.489], [6.111, 1.421, 8.143], [7.513, 0.505, 0.691], [9.613, 3.292, 4.957], [8.381, 9.149, 6.071], [9.377, 5.435, 5.946], [3.289, 2.331, 8.422], [7.492, 4.068, 7.314], [2.785, 2.976, 0.813], [3.247, 9.478, 4.655], [5.839, 8.441, 6.128], [1.201, 8.952, 3.084], [8.596, 2.918, 9.72], [1.232, 0.012, 6.281], [3.756, 7.498, 9.704], [6.666, 5.087, 5.114], [4.972, 6.405, 7.737], [9.404, 5.379, 8.824], [5.106, 3.784, 6.887], [8.718, 8.738, 2.804], [3.346, 4.858, 9.192], [3.217, 6.983, 5.844], [0.289, 6.811, 1.902], [6.204, 8.134, 1.262], [9.603, 0.728, 4.359], [9.036, 5.165, 3.323], [8.454, 2.275, 2.69], [0.973, 2.663, 3.097], [2.843, 0.745, 2.432], [8.022, 6.199, 1.111], [4.868, 10.047, 9.891], [7.149, 8.977, 8.455], [6.918, 0.209, 3.484], [5.891, 3.328, 3.213], [5.943, 5.948, 2.724], [0.042, 8.978, 0.615]], "Si": [[0.104, 8.369, 2.095], [2.583, 3.448, 9.463], [6.462, 6.444, 1.304], [2.773, 0.171, 5.956], [4.362, 6.097, 9.249], [2.77, 9.445, 3.105], [9.754, 4.05, 9.569], [5.642, 4.798, 3.834], [2.865, 5.557, 5.2], [9.362, 5.609, 1.837], [7.184, 8.346, 6.989], [0.594, 0.089, 9.87], [9.779, 2.191, 3.783]]}}, "run_times": ["a learned potential's quench at 7 K/ps in LAMMPS, 4 melts to a run, 4 runs (398 to 403 atoms): 3,744 to 4,692 s each on 4 vCPUs (AMD EPYC).", "a learned potential's quench of 6 small cells in LAMMPS (79 atoms): 255 s on 4 vCPUs (AMD EPYC).", "r²SCAN relaxation, 6 runs (79 atoms): 12 to 84 s each on 16 vCPUs (AMD EPYC, Intel Xeon).", "r²SCAN single point, 6 runs (79 atoms): 5 to 10 s each on 16 vCPUs (AMD EPYC, Intel Xeon).", "HSE06 single point, 6 runs (79 atoms): 17 to 39 s each on 16 vCPUs (AMD EPYC, Intel Xeon)."]}